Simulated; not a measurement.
{"formula": "CoSb2Se4", "space_group": "C2/m", "property": "a calculation that gave no result", "of": {"calculation": "a calculation of field gradients", "settings": {"element": "Sb", "spin_orbit": false}}, "method": {"name": "a calculation of field gradients, for the crystal as relaxed in r²SCAN+rVV10", "program": "dft"}, "notes": ["The remaining notes are on the crystal's structure and ground state.", "Without a U, the gap in r²SCAN+rVV10 of a compound with moments on an open d shell can be several times too narrow.", "r²SCAN+rVV10 can choose the wrong magnetic order, or give one to a crystal that really has none."], "structure": {"cell": {"a": 12.669, "b": 3.943, "c": 15.395, "beta": 114.13}, "sites": [["Co", "2a", 0, 0, 0], ["Co", "2d", 0, 0.5, 0.5], ["Sb", "4i", 0.1467, 0, 0.3747], ["Sb", "4i", 0.223, 0, 0.8672], ["Se", "4i", 0.1494, 0, 0.1662], ["Se", "4i", 0.1489, 0, 0.547], ["Se", "4i", 0.3874, 0, 0.0403], ["Se", "4i", 0.4853, 0, 0.3283]], "relaxed_in": "r²SCAN+rVV10", "starting_structure": "a guess, made by putting other elements into another crystal's structure, and relaxing or resizing it with learned potentials"}, "ground_state": {"method": "r²SCAN+rVV10", "program": "dft", "energy_above_hull_meV_per_atom": 59, "magnetic_order": "antiferromagnetic"}, "notes_on_the_results": {"notes": ["The electrons settled in another state when they were calculated again."]}, "run_times": {"this_calculation": ["r²SCAN+rVV10 single point with electric field gradients, 3 runs (28 atoms, 60 k-points, spin-polarised): 89 s to 7.4 min each on 16 vCPUs (AMD EPYC), summing to 11 min."]}}